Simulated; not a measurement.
{"formula": "Na2PdTeO6", "space_group": "P-31c", "property": "effective masses", "method": {"name": "r²SCAN without spin–orbit coupling or phonons, as the bare bands' conductivity masses, averaged over each edge's carriers at 300 K", "program": "The DFT code and BoltzTraP2 26.3.1"}, "notes": ["A carrier's mass is the harmonic mean over directions.", "The distance to the next band is the least at one k-point, among the states within 0.1 eV of the edge.", "Coordinates of k are in the reciprocal axes of the conventional cell.", "The remaining notes are on the crystal's structure and ground state.", "In our tests on compounds of Rh, Ir, Pd, Pt or Au with oxygen or a halogen, the gap in r²SCAN was typically 30 to 50% narrower than HSE06's, which may itself be too wide."], "caution": "Some of these results are doubtful; see the notes after them.", "structure": {"cell": {"a": 5.219, "c": 10.478}, "sites": [["Na", "4f", "1/3", "2/3", 0.5346], ["Pd", "2c", "1/3", "2/3", 0.25], ["Te", "2a", 0, 0, 0.25], ["O", "12i", 0.0367, 0.3256, 0.1456]], "relaxed_in": "r²SCAN", "starting_structure": "a guess, made by putting other elements into another crystal's structure, and relaxing or resizing it with learned potentials"}, "values": {"electron_mass_mₑ": 2.6, "electron_masses_by_direction_mₑ": {"in the ab plane": 2.4, "along c": 3.0}, "electron_density_of_states_mass_mₑ": 3.9, "effective_density_of_conduction_states_at_300_K_per_cm3": 1.9e+20, "conduction_bottom_at": "near k = (0.67, −0.33, 0.27)", "distance_to_the_next_conduction_band_eV": 0.05, "hole_mass_mₑ": 5.5, "hole_masses_by_direction_mₑ": {"in the ab plane": 4.3, "along c": 12}, "hole_density_of_states_mass_mₑ": 7.2, "effective_density_of_valence_states_at_300_K_per_cm3": 4.8e+20, "valence_top_at": "near k = (0.67, −0.33, 0.27)", "distance_to_the_next_valence_band_eV": 0.0}, "ground_state": {"method": "r²SCAN", "program": "dft", "energy_above_hull_meV_per_atom": 0, "magnetic_order": "none"}, "notes_on_the_results": {"on_the_method": {"known_error": "We have no test on bands as narrow as its holes', whose masses depend strongly on the functional, and whose real carriers often hop as small polarons."}}, "run_times": {"this_property": ["r²SCAN single point with band energies, 3 runs (20 atoms, 48 k-points): from 14 s (bands at 2 k-points) to 28 s (bands at 33 k-points) on 4 vCPUs (Intel Xeon), summing to 70 s.", "r²SCAN single point with band energies, 3 runs (20 atoms, 48 k-points): from 28 s (bands at 131 k-points) to 36 s (bands at 320 k-points) on 16 vCPUs (Intel Xeon), summing to 98 s.", "BoltzTraP2, band interpolation and Boltzmann transport (20 atoms, 7 bands, 175 irreducible k-points): 4 s on 4 vCPUs (AMD EPYC).", "Together these used 31 vCPU-minutes."]}}